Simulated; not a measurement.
{"title": "Electromigration barriers: the Ru antisite with a vacancy in Ru2Si", "crystal": {"formula": "Ru2Si", "structure": "space group Pnma", "space group": "Pnma (62)", "r²SCAN conventional cell's edges in Å, and its angles": [5.265, 4.005, 7.392, 90.0, 90.0, 90.0]}, "method": "Plane-wave PAW DFT in our DFT code, in a periodic cell of 96 sites, at the perfect crystal's lattice at 0 K, with no spin–orbit coupling or zero-point energy. The learned potential PET-MAD proposed the starting structures, and gives none of the values. Structures and vibrations are r²SCAN's, without spin, with 0.25 eV of Gaussian smearing and k-points about 0.24 Å⁻¹ apart. Energies are single points on an interpolated mesh that is three times as fine, extrapolated from 0.15 eV of smearing to none, each with a search for lower electronic and magnetic states at 0.39 Å⁻¹. PBEsol and RPBE take those structures, scaled to their own volumes of the crystal. The smooth cutoff's middle is 450 eV in r²SCAN and 360 eV in the others. Each energy is corrected to zero pressure, by r²SCAN's stress and bulk modulus. The vibrations of form 2 were run separately, in 19 minutes on an H100, and aren't among its listed runs.", "lab_check": "This method missed its lab check. The main method differed from the measured values of 12 energies of vacancies' formation and migration by 12% on average; 5 elements' activation energies of self-diffusion by 3% on average; 5 elements' diffusion coefficients at high temperatures by a factor of 6.9 on average (all too low); 7 tracers' activation energies in compounds by 27% on average (5 too high); and 4 tracers' diffusion coefficients in compounds by a factor of 110 on average (all too low). Those are in Al, Co, Cu, Mo, MoSi2, Ni2Si, Ni3Al, NiAl, TiAl and W, and we found no firm value for Ru, Rh or Ir. Only the compounds' tracers were outside our limits. Compounds were taken as exactly stoichiometric, though a slight excess of one element can move their energies by more than these misses.", "our_tests": "In r²SCAN, in five or six crystals of high symmetry, cells of over twice the size moved 24 single defects' formation energies by 2% on average (0.13 eV at most), and 10 vacancies' barriers by 2% (0.08 eV). One of those cells' 9 searches for an interstitial missed its lowest form, by 0.2 eV. Denser k-points moved such energies by under 1% on average, and prefactors by up to threefold. A second search, on another potential, repeated 20 of 20 defects' barriers, and VASP's single points differed on 13 by under 1% on average (0.04 eV at most). A search can still miss a lower form or route. ", "about": "As this defect travels it carries 1 Ru atom with it and 2 Si atoms the other way. A migration barrier is the highest saddle of the lowest route found on which the defect advances without end, over the lowest form that has the same atoms, which needn't lie on that route. How much it carries depends on its number too, so the activation energy adds its formation energy, with atoms taken from or given to the bulk. That is an effective energy at 300 °C, with the chemical potentials that the bulk's single defects set at the exact composition. Rates are from classical harmonic transition-state theory, with the forms in equilibrium with each other, and are poor for barriers under about 0.15 eV. All methods use r²SCAN's vibrations of all the free atoms, in which any mode under 1.0 THz counts as that, but for a saddle's unstable one. Diffusion is that of a walk on the listed hops. A hop with no prefactor of its own takes that of r²SCAN's limiting one, and a form with no vibrations of its own takes the entropy of r²SCAN's lowest. The walk's count of parallel paths can be threefold off. The temperatures stand for a working chip, an accelerated test and the hottest step in making its wiring, at zero pressure. The current's force isn't calculated here. Lengths are in Å, volumes in Å³, charges in e and moments in μB. Bader charges are rough, and are left out where the program found their basins unstable. In r²SCAN the Ru antisite with a vacancy rests at 0 K as Ru vacancy and 2 × Ru on Si's site, which is 0.61 eV lower, and its barrier counts from there.", "search": {"about": "The potential tried hops of near atoms of either element into an empty site, and of two in a chain where one alone fell back. The defect had to stay within about 5 Å across, with at most three further misplaced atoms or empty sites. It sought no saddle over 7 eV. r²SCAN screened the likely hops by single points, and refined the lowest routes by climbing-image elastic bands.", "on the potential": {"forms": 310, "elastic bands": 522}, "in r²SCAN": {"single points": 41, "relaxations": 13, "elastic bands": 9}}, "effective formation energy of its lowest form, eV": {"r²SCAN": 3.14, "PBEsol": 3.28, "RPBE": 2.96, "spread": "0.32 eV, or 10% of their mean size"}, "binding energy of form 1 against its parts far apart (Ru vacancy and 2 × Ru on Si's site), in eV, positive if bound": {"r²SCAN": 0.47, "PBEsol": 0.44, "RPBE": 0.42}, "supercell": [[0.0, -8.0107, 7.3918], [0.0, 8.0107, 7.3918], [-10.5297, 0.0, 7.3918]], "perfect crystal, in r²SCAN": {"Si": {"mean Bader charge": 0.75, "mean Bader volume": 9.7}, "Ru": {"mean Bader charge": -0.37, "mean Bader volume": 14.6}}, "forms, with energies over each method's lowest": [{"form": 1, "energy, eV": {"r²SCAN": 0.0, "PBEsol": 0.0, "RPBE": 0.0}, "in r²SCAN": {"parts": [{"part": "Ru vacancy", "site's multiplicity and symmetry": "4, .m.", "neighbours": {"Ru": "1 at 2.03, 1 at 2.13, 1 at 2.52, 1 at 2.54, 2 at 2.67, 2 at 2.81, 2 at 3.02", "Si": "2 at 2.36, 1 at 3.04"}, "neighbours in the perfect cell": {"Si": "2 at 2.44, 1 at 2.47, 1 at 2.50, 1 at 2.82", "Ru": "1 at 2.73, 3 at 2.76, 4 at 2.83"}, "neighbours' mean Bader charges": {"Ru": -0.2, "Si": 0.75}}, {"part": "Ru on Si's site", "neighbours": {"Ru": "2 at 2.47, 3 at 2.57, 2 at 2.65, 2 at 2.74, 1 at 2.83"}, "Bader charge": 0.06, "Bader volume": 14.2}, {"part": "Ru on Si's site", "neighbours": {"Ru": "2 at 2.48, 1 at 2.50, 5 at 2.64 to 2.66, 1 at 2.83, 1 at 2.93"}, "Bader charge": 0.08, "Bader volume": 14.4}], "the parts' distances from each other, from an antisite's lattice site": [2.5, 2.47, 3.46], "structure": {"elements, in order": "Si30Ru65", "positions": [[-4.039, -1.0359, 11.8015], [-1.6261, -0.9691, 14.0998], [-1.0159, 1.0913, 10.3626], [-4.2442, 3.0141, 11.8515], [-3.737, 1.0932, 8.1192], [-1.5852, -4.9701, 6.678], [-1.016, 0.9112, 2.9708], [-4.039, -4.972, 11.8015], [-3.737, 0.9094, 15.5108], [-1.626, 2.9717, 6.7081], [-1.0807, 5.0066, 10.3299], [-4.2445, -1.0115, 4.4599], [-3.6444, 5.0067, 8.0744], [-1.585, -1.0381, 6.6779], [-6.351, 5.0068, 10.2738], [-9.4528, -1.0086, 19.203], [-8.9534, -3.0041, 15.5063], [-6.8169, -1.0081, 6.6492], [-6.3064, 1.0203, 10.399], [-9.4528, 3.0111, 11.8111], [-8.9296, 0.9921, 8.0713], [-6.8171, 3.0107, 14.0409], [-6.3064, 0.9823, 17.7907], [-9.488, -5.0048, 11.8141], [-8.9294, 1.0105, 15.463], [-6.8211, -5.0507, 14.0506], [-6.5354, -3.004, 10.2792], [-9.488, -1.0034, 11.814], [-8.9954, 5.0067, 15.4793], [-6.8212, -0.9576, 14.0506], [-5.1352, -1.1468, 9.5832], [-0.1253, 5.0066, 5.2246], [-2.4756, -0.8913, 9.073], [-2.7093, -3.004, 13.0148], [-3.612, -3.0041, 8.4749], [-1.6253, -0.8754, 11.6247], [-0.9299, -3.0041, 7.9145], [-4.3754, -1.0489, 14.2389], [-5.1817, 3.0173, 9.5032], [-0.0567, 1.0497, 12.6782], [-2.5578, 3.033, 8.9721], [-2.7045, 1.059, 13.2524], [-3.5133, 1.0245, 10.612], [-1.7791, 3.0305, 11.5827], [-0.856, 0.9729, 7.8955], [-4.3501, 3.0015, 14.4302], [-5.1353, -4.8614, 9.583], [-0.0567, 0.9528, 5.2863], [-2.4757, -5.1171, 9.073], [-2.7045, 0.9435, 5.8606], [-3.5134, -7.0326, 10.612], [-1.6255, 2.8779, 4.2329], [-0.8561, -6.9812, 7.8956], [-4.3752, 3.0516, 6.847], [-5.1817, -1.0147, 16.895], [-0.1096, -3.0041, 5.2554], [-2.5578, 6.9804, 8.972], [-2.7774, -3.004, 5.8652], [-3.5355, 5.0067, 10.6264], [-1.7793, -1.028, 4.1909], [-0.9321, 5.0066, 7.7878], [-4.35, -0.999, 7.0387], [-10.4634, -1.0376, 16.9354], [-5.3808, 5.0066, 12.655], [-7.8166, -1.0021, 16.3384], [-7.9912, 5.0067, 13.2101], [-8.7872, -3.004, 17.9815], [-7.0056, 6.9889, 11.5581], [-6.1182, -3.0041, 15.1692], [-9.6965, 7.0102, 14.2709], [-10.4635, -4.9706, 16.9354], [-5.3202, 0.9835, 12.6653], [-7.8166, 3.0046, 8.9466], [-7.9624, 1.0211, 13.2006], [-8.7929, 1.005, 10.5744], [-7.0056, 3.0246, 11.5581], [-6.1433, 0.9527, 7.9389], [-9.6965, 3.0031, 14.2709], [-10.4494, 3.037, 16.8853], [-5.3202, 1.0193, 5.2734], [-7.8258, 3.0321, 16.3332], [-7.9623, -7.0292, 13.2007], [-8.793, 0.9975, 17.9662], [-7.07, -5.0414, 11.5659], [-6.1433, 1.0499, 15.3306], [-9.6546, -4.9902, 14.2982], [-10.4493, -1.0345, 9.4935], [-5.3107, -3.0039, 12.3746], [-7.8257, -1.0297, 8.9415], [-7.9634, -3.0042, 13.195], [-8.8656, -3.0041, 10.5984], [-7.07, -0.9668, 11.5659], [-6.1088, -3.0042, 7.8599], [-9.6545, -1.018, 14.2982], [-1.4939, -3.0039, 10.3498]]}}}, {"form": 2, "energy, eV": {"r²SCAN": 0.08, "PBEsol": 0.06, "RPBE": 0.08}, "in r²SCAN": {"parts": [{"part": "Ru vacancy", "site's multiplicity and symmetry": "4, .m."}, "Ru on Si's site", "Ru on Si's site"], "the parts' distances from each other, from an antisite's lattice site": [2.44, 2.47, 4.01], "its vibrations' entropy over form 1's, with thermal expansion, in k": 0.7, "its share of these defects at 300 °C": 0.44}}, {"form": 3, "energy, eV": {"r²SCAN": 0.19, "PBEsol": 0.16, "RPBE": 0.17}, "in r²SCAN": {"parts": [{"part": "Ru vacancy", "site's multiplicity and symmetry": "4, .m."}, "Ru on Si's site", "Ru on Si's site"], "the parts' distances from each other, from an antisite's lattice site": [4.72, 2.47, 5.3]}}, {"form": 4, "energy, eV": {"r²SCAN": 0.29, "PBEsol": 0.25, "RPBE": 0.26}, "in r²SCAN": {"parts": [{"part": "Ru vacancy", "site's multiplicity and symmetry": "4, .m."}, "Ru on Si's site", "Ru on Si's site"], "the parts' distances from each other, from an antisite's lattice site": [2.5, 4.7, 5.3]}}, {"form": 5, "energy, eV": {"r²SCAN": 0.41, "PBEsol": 0.38, "RPBE": 0.39}, "in r²SCAN": {"parts": [{"part": "Ru vacancy", "site's multiplicity and symmetry": "4, .m."}, "Ru on Si's site", "Ru on Si's site"], "the parts' distances from each other, from an antisite's lattice site": [4.44, 2.44, 5.3]}}, {"form": 6, "energy, eV": {"r²SCAN": 0.5, "PBEsol": 0.5, "RPBE": 0.47}, "in r²SCAN": {"parts": [{"part": "Ru vacancy", "site's multiplicity and symmetry": "4, .m."}, "Ru on Si's site", "Ru on Si's site"], "the parts' distances from each other, from an antisite's lattice site": [2.45, 2.45, 4.01]}}, {"form": 7, "energy, eV": {"r²SCAN": 0.61, "PBEsol": 0.58, "RPBE": 0.54}, "in r²SCAN": {"parts": ["Si vacancy", "Ru on Si's site"], "the parts' distances from each other, from an antisite's lattice site": [5.3]}}, {"form": 8, "energy, eV": {"r²SCAN": 0.65, "PBEsol": 0.61, "RPBE": 0.58}, "in r²SCAN": {"parts": ["Si vacancy", "Ru on Si's site"], "the parts' distances from each other, from an antisite's lattice site": [4.01]}}, {"form": 9, "energy, eV": {"r²SCAN": 0.67, "PBEsol": 0.63, "RPBE": 0.62}, "in r²SCAN": {"parts": [{"part": "Ru vacancy", "site's multiplicity and symmetry": "4, .m."}, "Ru on Si's site", "Ru on Si's site"], "the parts' distances from each other, from an antisite's lattice site": [2.82, 2.44, 3.25]}}, {"form": 10, "energy, eV": {"r²SCAN": 0.69, "PBEsol": 0.65, "RPBE": 0.61}, "in r²SCAN": {"parts": ["Si vacancy", "Ru on Si's site"], "the parts' distances from each other, from an antisite's lattice site": [5.3]}}, {"form": 11, "energy, eV": {"r²SCAN": 0.78, "PBEsol": 0.72, "RPBE": 0.69}, "in r²SCAN": {"parts": ["Si vacancy", "Ru on Si's site"], "the parts' distances from each other, from an antisite's lattice site": [3.25]}}], "hops, with energies likewise": [{"hop": 1, "from form": 8, "to form": 6, "moves": ["Ru goes 2.31 Å, from Ru's site to Si's site"], "saddle, eV": {"r²SCAN": 1.34, "PBEsol": 1.33, "RPBE": 1.22}}, {"hop": 2, "from form": 7, "to form": 4, "moves": ["Ru goes 2.07 Å along about ⟨001⟩, from Ru's site to Si's site"], "saddle, eV": {"r²SCAN": 1.74, "PBEsol": 1.71, "RPBE": 1.55}}, {"hop": 3, "from form": 5, "to form": 10, "moves": ["Ru goes 2.17 Å, from Si's site to Ru's site"], "saddle, eV": {"r²SCAN": 1.87, "PBEsol": 1.83, "RPBE": 1.7}}, {"hop": 4, "from form": 4, "to form": 5, "moves": ["Ru goes 2.84 Å, from Ru's site to Ru's site"], "saddle, eV": {"r²SCAN": 1.88, "PBEsol": 2.03, "RPBE": 1.75}}, {"hop": 5, "from form": 9, "to form": 11, "moves": ["Ru goes 2.96 Å along about ⟨100⟩, from Si's site to Ru's site"], "saddle, eV": {"r²SCAN": 2.07, "PBEsol": 2.01, "RPBE": 1.88}}, {"hop": 6, "from form": 11, "to form": 9, "moves": ["Ru goes 2.17 Å, from Ru's site to Si's site"], "saddle, eV": {"r²SCAN": 2.04, "PBEsol": 1.96, "RPBE": 1.84}}, {"hop": 7, "from form": 8, "to form": 11, "moves": ["Si goes 3.16 Å, from Si's site to Si's site"], "saddle, eV": {"r²SCAN": 3.69, "PBEsol": 3.75, "RPBE": 3.42}, "r²SCAN Vineyard prefactor from form 1, THz": 220.0}, {"hop": 8, "from form": 8, "to form": 7, "moves": ["Si goes 3.32 Å along about ⟨201⟩, from Si's site to Si's site"], "saddle, eV": {"r²SCAN": 3.78, "PBEsol": 3.84, "RPBE": 3.46}, "r²SCAN Vineyard prefactor from form 1, THz": 180.0}, {"hop": 9, "from form": 10, "to form": 8, "moves": ["Si goes 3.35 Å along about ⟨20-1⟩, from Si's site to Si's site"], "saddle, eV": {"r²SCAN": 3.78, "PBEsol": 3.89, "RPBE": 3.49}, "r²SCAN Vineyard prefactor from form 1, THz": 150.0}], "directions": {"along a": {"the hops in one period of r²SCAN's route, each in some orientation and sense": [9, 8, 2, 4, 3, 9, 8, 2, 4, 3], "limiting hop": {"r²SCAN": 9, "PBEsol": 9, "RPBE": 9}, "migration barrier, eV": {"r²SCAN": 3.78, "PBEsol": 3.89, "RPBE": 3.49, "spread": "0.41 eV, or 11% of their mean size"}, "form 1 isn't on this route, whose barrier from its own lowest form is, in eV": {"r²SCAN": 3.49, "PBEsol": 3.64, "RPBE": 3.23}, "each method's limiting saddle over the plain Ru antisite with a vacancy, eV": {"r²SCAN": 3.17, "PBEsol": 3.31, "RPBE": 2.95}, "activation energy, with its formation, eV": {"r²SCAN": 6.92, "PBEsol": 7.17, "RPBE": 6.45, "spread": "0.72 eV, or 11% of their mean size"}, "r²SCAN migration volume": 6.9, "rates": {"r²SCAN unstable mode, i THz": 5.4, "r²SCAN Vineyard prefactor from form 1, in the fixed cell, THz": 150.0, "prefactor with thermal expansion, as used, THz": 5300.0, "log10 of the passages over one such saddle each way, per second, over the number of defects in the lowest form": {"100 °C": {"r²SCAN": -35.3, "PBEsol": -36.8, "RPBE": -31.4, "spread": 5.4}, "300 °C": {"r²SCAN": -17.5, "PBEsol": -18.5, "RPBE": -14.9, "spread": 3.6}, "400 °C": {"r²SCAN": -12.6, "PBEsol": -13.4, "RPBE": -10.4, "spread": 3.0}}}, "log10 of the defect's own diffusion coefficient at 300 °C, in cm²/s": {"r²SCAN": -32.9, "PBEsol": -33.8, "RPBE": -30.3}, "limiting saddle, in r²SCAN": {"moving atoms": [{"element": "Si", "off the straight line": 0.33, "neighbours": {"Ru": "1 at 2.19, 1 at 2.21, 1 at 2.24, 1 at 2.35"}, "Bader charge": 1.37, "Bader volume": 9.7}], "structure": {"elements, in order": "Si30Ru65", "positions": [[-4.2244, -0.9893, 11.8387], [-3.6862, -3.0155, 8.0865], [-1.5897, -0.9964, 14.0242], [-4.1886, 2.995, 11.8278], [-3.6623, 0.9923, 8.1504], [-1.5434, -5.0475, 6.6326], [-1.0671, 0.945, 2.9297], [-4.254, -5.0433, 11.8248], [-3.7193, 0.9956, 15.4962], [-1.6176, 3.0163, 6.6426], [-1.3624, 5.1248, 10.3589], [-4.278, -0.9968, 4.4076], [-3.6675, 4.9852, 8.0925], [-1.5641, -1.1712, 6.5139], [-6.356, 4.997, 10.3817], [-9.5599, -1.0331, 19.163], [-8.9534, -2.9921, 15.5387], [-6.7867, -1.0186, 6.66], [-6.3036, 1.0072, 10.3435], [-9.4645, 3.0044, 11.8975], [-8.9655, 0.9889, 8.1401], [-6.8765, 2.9817, 14.0944], [-6.2978, 0.9973, 17.7121], [-9.3635, -5.0201, 11.9391], [-10.3974, 1.3572, 16.7215], [-6.822, -5.0063, 14.0848], [-6.1769, -2.9891, 10.4066], [-9.4338, -0.977, 11.8003], [-8.9303, 5.025, 15.5082], [-6.8839, -0.9876, 14.1045], [-5.1385, -0.989, 9.5126], [-0.1087, 4.95, 5.3147], [-2.4627, -1.1416, 9.0285], [-2.7219, -2.9668, 13.1957], [-3.587, -3.0162, 10.631], [-1.7, -0.852, 11.4917], [-0.839, -3.0234, 7.7922], [-4.4109, -1.0027, 14.2991], [-5.1627, 2.9819, 9.5202], [-0.1184, 1.0011, 12.6535], [-2.4911, 2.9731, 8.9808], [-2.7248, 1.0139, 13.2303], [-3.4285, 0.978, 10.6113], [-1.7304, 2.896, 11.492], [-1.1438, 0.817, 7.6371], [-4.3842, 2.9955, 14.3251], [-5.173, -5.0039, 9.5043], [-0.1131, 1.0116, 5.2249], [-2.474, -4.9044, 8.9974], [-2.8125, 1.0358, 5.7361], [-3.5317, -6.9971, 10.5239], [-1.7823, 2.9538, 4.1497], [-0.8698, -7.0344, 7.857], [-4.3659, 3.0059, 6.9178], [-5.2176, -0.9973, 16.9049], [-0.0558, -2.9806, 5.1295], [-2.5615, 6.993, 8.9257], [-2.7127, -3.132, 5.7422], [-3.6661, 5.0099, 10.567], [-1.8491, -0.9565, 4.168], [-0.8835, 5.0256, 7.8345], [-4.3149, -1.0175, 6.9152], [-10.3899, -0.9879, 16.8222], [-5.3655, 4.994, 12.6864], [-7.8326, -0.978, 16.3474], [-8.0, 4.9583, 13.2403], [-8.8126, -3.0247, 18.0074], [-7.0691, 6.9815, 11.5968], [-6.1383, -3.0081, 15.3103], [-9.6427, 6.9974, 14.2841], [-10.405, -5.1078, 16.9183], [-5.3253, 1.0338, 12.6422], [-7.7995, 2.9803, 8.9688], [-8.0221, 0.9993, 13.2139], [-8.7388, 1.0048, 10.6271], [-7.0127, 3.0043, 11.5801], [-6.0955, 0.9876, 7.8762], [-9.6899, 2.8596, 14.4854], [-10.3338, 3.5334, 17.1107], [-5.3751, 0.9639, 5.2509], [-7.828, 2.9742, 16.3682], [-7.9799, -7.0097, 13.2738], [-8.6773, 1.006, 18.1127], [-6.9448, -5.0096, 11.6028], [-6.1451, 1.0028, 15.2516], [-9.6292, -4.9895, 14.308], [-10.4311, -1.0537, 9.5276], [-5.3289, -3.011, 12.7039], [-7.7861, -0.9832, 8.9675], [-7.9678, -2.997, 13.2304], [-8.5339, -2.9549, 10.6394], [-6.9387, -0.969, 11.6031], [-6.1563, -3.0049, 7.9023], [-9.5812, -0.9075, 14.2921], [-1.1198, -3.0085, 10.2703]]}}}, "along b": {"the hops in one period of r²SCAN's route, each in some orientation and sense": [7, 6, 5, 7, 1, 1, 7, 6, 5, 7, 1, 1], "limiting hop": {"r²SCAN": 7, "PBEsol": 7, "RPBE": 7}, "migration barrier, eV": {"r²SCAN": 3.69, "PBEsol": 3.75, "RPBE": 3.42, "spread": "0.34 eV, or 9% of their mean size"}, "form 1 isn't on this route, whose barrier from its own lowest form is, in eV": {"r²SCAN": 3.19, "PBEsol": 3.26, "RPBE": 2.95}, "each method's limiting saddle over the plain Ru antisite with a vacancy, eV": {"r²SCAN": 3.08, "PBEsol": 3.18, "RPBE": 2.88}, "activation energy, with its formation, eV": {"r²SCAN": 6.83, "PBEsol": 7.03, "RPBE": 6.38, "spread": "0.65 eV, or 10% of their mean size"}, "r²SCAN migration volume": 5.5, "rates": {"r²SCAN unstable mode, i THz": 6.0, "r²SCAN Vineyard prefactor from form 1, in the fixed cell, THz": 220.0, "prefactor with thermal expansion, as used, THz": 3600.0, "log10 of the passages over one such saddle each way, per second, over the number of defects in the lowest form": {"100 °C": {"r²SCAN": -34.3, "PBEsol": -35.1, "RPBE": -30.6, "spread": 4.5}, "300 °C": {"r²SCAN": -16.9, "PBEsol": -17.5, "RPBE": -14.5, "spread": 3.0}, "400 °C": {"r²SCAN": -12.1, "PBEsol": -12.5, "RPBE": -10.0, "spread": 2.5}}}, "log10 of the defect's own diffusion coefficient at 300 °C, in cm²/s": {"r²SCAN": -32.9, "PBEsol": -33.5, "RPBE": -30.5}, "limiting saddle, in r²SCAN": {"moving atoms": [{"element": "Si", "off the straight line": 0.43, "neighbours": {"Ru": "1 at 2.17, 2 at 2.24, 1 at 2.42"}, "Bader charge": 1.32, "Bader volume": 10.0}], "structure": {"elements, in order": "Si30Ru65", "positions": [[-4.5827, -0.9703, 11.7432], [-3.6747, -2.958, 8.1628], [-1.5172, -1.0022, 14.1801], [-4.176, 3.0294, 11.8484], [-3.666, 0.9899, 8.1819], [-1.5231, -4.9689, 6.6232], [-1.0045, 0.9821, 2.9992], [-4.2194, -5.0458, 11.8455], [-3.6854, 1.0013, 15.5495], [-1.4596, 2.9112, 6.676], [-1.086, 5.0364, 10.3271], [-4.1645, -0.9923, 4.427], [-3.7658, 5.0262, 8.1779], [-1.5755, -0.9885, 6.6796], [-6.3129, 4.9996, 10.3781], [-10.8626, -0.2837, 18.429], [-8.8754, -3.0032, 15.4812], [-6.7792, -1.0012, 6.5972], [-6.332, 1.0199, 10.3622], [-9.4936, 3.0855, 11.7938], [-8.9385, 1.0169, 8.1198], [-6.8188, 3.0096, 14.0767], [-6.3155, 1.0001, 17.7414], [-9.4393, -5.0499, 11.7745], [-8.9767, 1.01, 15.4958], [-6.9003, -5.0124, 14.0711], [-6.3144, -3.0112, 10.3814], [-9.557, -1.0022, 11.6633], [-8.904, 5.0244, 15.4943], [-6.7171, -1.0011, 13.9772], [-5.2104, -0.9931, 9.4677], [-0.1051, 5.0686, 5.2939], [-2.4186, -1.0577, 9.1319], [-2.7284, -3.2017, 13.3584], [-3.6, -3.0016, 10.6603], [-2.2294, -1.0871, 11.9405], [-0.851, -3.0006, 7.8108], [-4.256, -0.9963, 14.1999], [-5.1764, 2.9999, 9.5418], [-0.1339, 1.1176, 12.7717], [-2.5485, 3.0121, 8.9272], [-2.7394, 1.1578, 13.2667], [-3.4653, 1.001, 10.6379], [-1.7241, 2.9092, 11.4409], [-0.8769, 0.973, 7.9652], [-4.3711, 3.0508, 14.3628], [-5.1696, -5.0132, 9.5297], [-0.07, 1.059, 5.2843], [-2.4743, -4.8515, 9.0346], [-2.7086, 0.9975, 5.8604], [-3.4548, -6.9989, 10.5897], [-1.754, 2.9832, 4.178], [-0.8888, -6.9611, 7.9173], [-4.4677, 2.9599, 6.9391], [-5.1698, -1.0136, 16.9339], [-0.0663, -3.0654, 5.1771], [-2.5306, 6.9952, 8.9822], [-2.6912, -3.0321, 5.8023], [-3.4971, 5.0006, 10.6123], [-1.7052, -0.9973, 4.1936], [-0.816, 4.9655, 7.893], [-4.2931, -1.0005, 6.9504], [-10.2414, -1.1356, 16.5274], [-5.3365, 5.0256, 12.667], [-7.7271, -0.9696, 16.2541], [-7.9844, 5.0323, 13.2062], [-8.8277, -2.8629, 18.0599], [-7.0976, 7.0057, 11.5136], [-6.1635, -3.0005, 15.2838], [-9.6228, 7.0355, 14.2006], [-10.4208, -5.0066, 16.9097], [-5.3614, 1.1023, 12.6621], [-7.8088, 3.0413, 8.994], [-7.9667, 1.0142, 13.2219], [-8.7925, 1.0367, 10.6162], [-7.0555, 3.0402, 11.5872], [-6.153, 0.9987, 7.8733], [-9.6091, 3.0453, 14.2645], [-10.4855, 2.9937, 16.933], [-5.34, 0.9678, 5.2634], [-7.8171, 2.95, 16.3604], [-7.9894, -7.0354, 13.2043], [-8.8036, 0.9227, 18.0196], [-7.0123, -5.0352, 11.5736], [-6.0974, 0.9895, 15.2614], [-9.6052, -4.9937, 14.2963], [-10.4356, -0.9974, 9.4306], [-5.3771, -3.0664, 12.6975], [-7.8116, -0.9791, 8.9194], [-7.9741, -3.0067, 13.1867], [-8.7484, -3.0221, 10.5623], [-7.0601, -0.9865, 11.5479], [-6.1561, -2.9936, 7.8878], [-9.5922, -0.9975, 14.0818], [-1.1066, -2.9111, 10.3289]]}}}, "along c": {"the hops in one period of r²SCAN's route, each in some orientation and sense": [9, 7, 6, 5, 7, 8, 2, 4, 3, 9, 7, 6, 5, 7, 8, 2, 4, 3], "limiting hop": {"r²SCAN": 9, "PBEsol": 9, "RPBE": 9}, "energies and rates": "the same as along a", "log10 of the defect's own diffusion coefficient at 300 °C, in cm²/s": {"r²SCAN": -32.8, "PBEsol": -33.6, "RPBE": -30.3}}}, "for reference, copper's vacancy, calculated alike": {"migration barrier, eV": {"r²SCAN": 0.81, "PBEsol": 0.82, "RPBE": 0.69}, "activation energy, with its formation, eV": {"r²SCAN": 1.96, "PBEsol": 2.07, "RPBE": 1.68}}, "doubts": ["Some of these results are doubtful; see the notes after them."], "notes_on_the_results": {"doubts": ["The potential's search left paths untried or unsettled that might be lower."]}, "run_times": ["r²SCAN relaxation of the crystal, and its stresses in each functional, in our DFT code (12 atoms): 157 s on 16 vCPUs (AMD EPYC).", "r²SCAN relaxation in our DFT code (96 atoms): 36 s on 16 vCPUs (AMD EPYC).", "r²SCAN single point, with a search for lower electronic states, in our DFT code (96 atoms): 436 s on 16 vCPUs (AMD EPYC).", "PBEsol single point, with a search for lower electronic states, in our DFT code (96 atoms): 213 s on 16 vCPUs (AMD EPYC).", "RPBE single point, with a search for lower electronic states, in our DFT code (96 atoms): 205 s on 16 vCPUs (AMD EPYC).", "r²SCAN vibrations in our DFT code, 6 runs (95 to 96 atoms): 33 to 1,041 s each on one H200.", "search for forms and paths on a learned potential (95 atoms): 9,130 s on 16 vCPUs (AMD EPYC).", "r²SCAN single points on proposed structures in our DFT code, 7 runs (95 atoms): 14 to 22 s each on one H200.", "r²SCAN relaxation in our DFT code, 13 runs (95 atoms): 9 to 17 s each on one H200.", "r²SCAN climbing-image elastic band in our DFT code, 9 runs (95 atoms): 27 to 44 s each on one H200.", "r²SCAN single point, with a search for lower electronic states, in our DFT code, 20 runs (95 atoms): 21 to 41 s each on one H200.", "PBEsol single point, with a search for lower electronic states, in our DFT code, 20 runs (95 atoms): 13 to 29 s each on one H200.", "RPBE single point, with a search for lower electronic states, in our DFT code, 20 runs (95 atoms): 13 to 23 s each on one H200."]}